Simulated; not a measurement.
{"formula": "NaBi3O4At2", "space_group": "Amm2", "property": "effective masses", "method": {"name": "r²SCAN without spin–orbit coupling or phonons, as the bare bands' conductivity masses, averaged over each edge's carriers at 300 K", "program": "The DFT code and BoltzTraP2 26.3.1"}, "notes": ["A carrier's mass is the harmonic mean over directions.", "The distance to the next band is the least at one k-point, among the states within 0.1 eV of the edge.", "Spin–orbit coupling on its heavy atoms can change the masses markedly.", "Values are capped at 50 mₑ. A heavier mass is only rough, and the interpolation's noise can make it far too light.", "Coordinates of k are in the reciprocal axes of the conventional cell.", "The remaining notes are on the crystal's structure and ground state.", "Nearly all the compounds of At from which the hull is built are copies of like elements' compounds, so a missing competing phase is likelier than usual.", "Spin–orbit coupling, left out unless a result names it, is strong in At. In our r²SCAN tests it raised four astatides' formation energies by 0.2 eV per At atom, lowered KAtF₄'s by as much, and narrowed the astatides' gaps by up to 0.9 eV.", "The ground state's two gaps alone don't show whether spin–orbit coupling has inverted the bands.", "The gap in r²SCAN is typically 20 to 30% too narrow, by our tests.", "With spin–orbit coupling a gap in r²SCAN is usually too narrow, unless the bands are inverted, so it needn't be nearer the real one than the gap without."], "caution": "Some of these results are doubtful; see the notes after them.", "structure": {"cell": {"a": 5.697, "b": 5.716, "c": 13.752}, "sites": [["Na", "2a", 0, 0, 0], ["Bi", "2a", 0, 0, 0.3399], ["Bi", "2b", 0.5, 0, 0.4981], ["Bi", "2b", 0.5, 0, 0.8413], ["O", "8f", 0.2595, 0.2392, 0.4169], ["At", "2a", 0, 0, 0.6777], ["At", "2b", 0.5, 0, 0.1642]], "relaxed_in": "r²SCAN", "starting_structure": "a guess, made by putting other elements into another crystal's structure, with its cell estimated from like compounds, by learned potentials and a fit to DFT's volumes"}, "values": {"electron_mass_mₑ": 0.39, "electron_masses_by_direction_mₑ": {"along b": 0.29, "along a": 0.3, "along c": 1.2}, "electron_density_of_states_mass_mₑ": 0.45, "effective_density_of_conduction_states_at_300_K_per_cm3": 7.6e+18, "conduction_bottom_at": "zone-boundary point k = (0, 0, 1)", "distance_to_the_next_conduction_band_eV": 0.48, "hole_mass_mₑ": 0.79, "hole_masses_by_direction_mₑ": {"along b": 0.49, "along a": 0.58, "along c": "over 50"}, "hole_density_of_states_mass_mₑ": 2.3, "effective_density_of_valence_states_at_300_K_per_cm3": 8.5e+19, "valence_top_at": "zone-boundary point k = (0.5, 0.5, 0.5)", "distance_to_the_next_valence_band_eV": 0.07}, "ground_state": {"method": "r²SCAN", "program": "dft", "energy_above_hull_meV_per_atom": 0, "magnetic_order": "none"}, "notes_on_the_results": {"notes": ["Holes, whose edge lies at the zone-boundary point k = (0.5, 0.5, 0.5): 0.49 mₑ along b, 0.58 along a and 160 along c, with a harmonic mean of 0.79. Their density-of-states mass, with all bands and valleys, is 2.25 mₑ. At the edge's own wavevector, the next band lies 0.08 eV lower. Among the states within 0.1 eV of the edge, that vertical distance falls to about 0.07 eV.", "Spin–orbit coupling may invert these bands, which would make these masses false."], "on_the_method": {"known_error": "Spin–orbit coupling takes much of this crystal's gap, so these masses can be far off, which our tests don't cover."}}, "run_times": {"this_property": ["r²SCAN single point with band energies, 2 runs (10 atoms, 48 k-points): 8 s (bands at 1 k-point) and 58 s (bands at 50 k-points) on 4 vCPUs.", "r²SCAN single point with band energies, 5 runs (10 atoms, 48 k-points): from 33 s (bands at 254 k-points) to 43 s (bands at 320 k-points) on 16 vCPUs, summing to 3.2 min.", "BoltzTraP2, band interpolation and Boltzmann transport (10 atoms, 3 bands, 749 irreducible k-points): 30 s on 4 vCPUs (Intel Xeon).", "Together these used 58 vCPU-minutes."]}}